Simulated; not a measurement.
{"formula": "Sr4Hf3SnO12", "space_group": "P-1", "property": "lattice thermal conductivity", "of": {"temperature_K": 300}, "method": {"name": "the phonons' Boltzmann equation with three-phonon, four-phonon and isotope scattering, and wave-like tunnelling between branches, on forces from r²SCAN", "program": "The DFT code, phono3py 4.13 and FourPhonon 1.3, with our own scripts for the force constants", "known_error": "In our test of r²SCAN near 300 K on 44 crystals that are bonded in three dimensions, it lay typically 13% above single crystals' measured values and 50% above polycrystals', and one in ten was off by a factor of 2."}, "notes": ["The crystal is taken as perfectly ordered, and any mixing of its elements on one kind of site, as in a solid solution, would usually lower the conductivity, and greatly if their masses differ widely.", "The conductivity is a mean over directions, for the perfect lattice as it is at 0 K, whether or not that survives to this temperature.", "The force constants were fitted to the forces in 142 randomly displaced supercells, with Born charges found by perturbation theory with r²SCAN.", "The strongest bonds set the cubic forces' share, which says little of a loosely held atom.", "The carriers' medians are weighted by the heat that each mode carries, and that of the free path needn't be the product of the other two. These medians follow whichever modes still carry the heat, so more scattering can raise them.", "Branches are counted from the lowest at each wavevector.", "The phonons' mesh has 405 wavevectors, and a listed mode's share of the heat is that of all its equivalent wavevectors together. The modes nearest Γ also stand for the longer waves that the mesh misses, so their shares, and those of the lowest frequencies, depend on the mesh.", "Tunnelling between branches is in the conductivity, and is left out of the shares of the heat and of the medians.", "An element's sites are numbered in the order in which the structure lists them.", "Wavevectors q are in the reciprocal axes of the conventional cell.", "The values leave out spin–orbit coupling.", "The remaining notes are on the crystal's structure and ground state.", "The gap in r²SCAN is typically 20 to 30% too narrow, by our tests."], "structure": {"cell": {"a": 5.757, "b": 5.779, "c": 8.146, "alpha": 90.03, "beta": 90.02, "gamma": 90.03}, "sites": [["Sr", "2i", 0.0061, 0.5249, 0.2511], ["Sr", "2i", 0.4955, 0.0256, 0.2514], ["Hf", "1a", 0, 0, 0], ["Hf", "1b", 0, 0, 0.5], ["Hf", "1e", 0.5, 0.5, 0], ["Sn", "1h", 0.5, 0.5, 0.5], ["O", "2i", 0.0668, 0.0145, 0.7498], ["O", "2i", 0.215, 0.285, 0.035], ["O", "2i", 0.2227, 0.2787, 0.4638], ["O", "2i", 0.2792, 0.7775, 0.4647], ["O", "2i", 0.2851, 0.7848, 0.0346], ["O", "2i", 0.4323, 0.5134, 0.749]], "relaxed_in": "r²SCAN", "starting_structure": "a guess, made by putting other elements into another crystal's structure, and relaxing or resizing it with learned potentials"}, "values": {"conductivity_W_per_m_K": 4.2, "conductivity_by_axis_W_per_m_K": {"a": 4.2, "b": 4.3, "c": 4.2}, "isotopically_pure_conductivity_W_per_m_K": 4.3, "conductivity_in_100_nm_grains_W_per_m_K": 3.2, "frequency_below_which_heat_is_carried_in_100_nm_grains_cm-1": {"50%": 79, "90%": 318}, "percent_of_heat_by_the_lowest_three_branches_in_100_nm_grains": 52, "lattice_thermal_diffusivity_mm2_per_s": 1.7, "isochoric_heat_capacity_MJ_per_m3_K": 2.5, "heat_carriers": {"median_free_path_nm": 26, "median_speed_km_per_s": 2.9, "median_lifetime_ps": 8.4, "percent_of_heat_capacity_that_carries_half_the_heat": 0.63}, "frequency_below_which_heat_is_carried_cm-1": {"50%": 64, "90%": 260}, "percent_of_heat_by_frequency_cm-1": {"0 to 50": 35, "50 to 100": 34, "100 to 150": 12, "150 to 200": 5, "200 to 250": 3, "250 to 300": 2, "300 to 350": 3, "350 to 400": 3, "over 400": 2}, "percent_of_heat_by_branch": {"1": 22, "2": 21, "3": 22, "4": 1, "5": 1, "6": 1, "7 to 60": 31}, "modes_that_carry_the_most_heat": [{"branch": 3, "at": "q = (1/9, 0, 0)", "equivalent_wavevectors": 2, "frequency_cm-1": 39, "speed_km_per_s": 5.9, "lifetime_ps": 29, "percent_of_heat": 3.4}, {"branch": 3, "at": "q = (0, 1/9, 0)", "equivalent_wavevectors": 2, "frequency_cm-1": 39, "speed_km_per_s": 5.9, "lifetime_ps": 29, "percent_of_heat": 3.4}, {"branch": 2, "at": "q = (0, 1/9, 0)", "equivalent_wavevectors": 2, "frequency_cm-1": 23, "speed_km_per_s": 3.5, "lifetime_ps": 58, "percent_of_heat": 2.4}, {"branch": 3, "at": "q = (0, 0, 1/5)", "equivalent_wavevectors": 2, "frequency_cm-1": 52, "speed_km_per_s": 6.1, "lifetime_ps": 14, "percent_of_heat": 2.4}, {"branch": 1, "at": "q = (1/9, 0, 0)", "equivalent_wavevectors": 2, "frequency_cm-1": 22, "speed_km_per_s": 3.4, "lifetime_ps": 57, "percent_of_heat": 2.2}, {"branch": 1, "at": "q = (0, 0, 1/5)", "equivalent_wavevectors": 2, "frequency_cm-1": 28, "speed_km_per_s": 3.3, "lifetime_ps": 41, "percent_of_heat": 2.1}, {"branch": 3, "at": "q = (0, 1/9, 1/5)", "equivalent_wavevectors": 2, "frequency_cm-1": 65, "speed_km_per_s": 6.0, "lifetime_ps": 15, "percent_of_heat": 1.8}, {"branch": 3, "at": "q = (0, 1/9, −1/5)", "equivalent_wavevectors": 2, "frequency_cm-1": 64, "speed_km_per_s": 5.8, "lifetime_ps": 16, "percent_of_heat": 1.8}], "heat_capacity_weighted_anharmonic_linewidth_percent_of_frequency": 2.6, "cubic_forces_at_classical_thermal_displacements_percent_of_harmonic": 14, "four_phonon_percent_of_heat_carrying_phonons_scattering": 10, "tunnelling_percent_of_conductivity": 14}, "ground_state": {"method": "r²SCAN", "program": "dft", "energy_above_hull_meV_per_atom": 0, "magnetic_order": "none"}, "notes_on_the_results": {"notes": ["The conductivity would be 10% higher without four-phonon scattering, and unchanged in the relaxation-time approximation.", "Our own correction for the longest sound waves, which phono3py's mesh samples poorly, gives 13% of the conductivity.", "The grains' walls are taken to scatter every phonon. The conductivity in grains includes 0.58 W/(m K) of tunnelling, which was calculated again with the walls' scattering added to the modes' widths.", "Tunnelling isn't calculated again for the mean values without four-phonon scattering and with one isotope of each element, but is held at 0.58 W/(m K).", "By the fitted force constants, the lowest optical mode at Γ is 90 cm⁻¹, with 43% of its kinetic energy on Hf (18% on Hf2 and 15% on Hf3), 38% on Sr (20% on Sr1 and 19% on Sr2) and 12% on O; and the lowest mode of the waves that double the cell, at q = (0, 0, 1/2), is 60 cm⁻¹, moving the atoms mostly along b, with 51% of its kinetic energy on Hf (27% on Hf3 and 24% on Hf1), 37% on Sr (21% on Sr2 and 17% on Sr1) and 12% on O. A mode can be low because its atoms are heavy, so these shares needn't show which atom is held most loosely.", "A separate calculation of its harmonic spectrum, by frozen waves, found no imaginary mode at its own wavevectors."]}, "run_times": {"this_property": ["Drawing of randomly displaced supercells: 4 s on 4 vCPUs (AMD EPYC).", "r²SCAN single point, 144 runs: from 6 s (60 atoms, 2×2×2 k-mesh) to 75 s (100 atoms, 6 k-points) on 16 vCPUs, summing to 37 min.", "r²SCAN single point, 2 runs (60 atoms, 4 k-points): 18 to 20 s each on 4 vCPUs (Intel Xeon).", "r²SCAN DFPT permittivity and Born charges with their ground state (20 atoms, 36 k-points, further k-points of its own for the field's response): 21 s on 16 vCPUs (AMD EPYC).", "phono3py and FourPhonon, phonon Boltzmann transport with three-phonon scattering and randomly sampled four-phonon processes, after a fit of force constants to given forces (20 atoms, 405 three-phonon q-points): 17 min on 16 vCPUs (AMD EPYC).", "Together these used 14 vCPU-hours."]}}